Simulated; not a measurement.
{"subject": "Segregation of V to the Σ5 (210)[001] symmetric tilt boundary of Cu (fcc)", "series": ["Guests at the Σ5 (210)[001] symmetric tilt boundary of Cu (fcc), in which the guest changes", "V at the grain boundaries of Cu (fcc), in which the boundary changes", "V at the Σ5 (210)[001] symmetric tilt boundary of fcc metals, in which the host changes"], "method": "Plane-wave PAW r²SCAN, at a cutoff of 450 eV, with no spin–orbit coupling, zero-point energy or entropy. The periodic cell has 180 sites and one guest for every 0.86 nm² of the boundary, 8.8 Å from its images. Its size is fixed, and its second boundary, whose atoms are held, is 12.3 Å away. The learned potential PET-MAD proposed forms at the boundary from 20 starts. r²SCAN relaxed 6 of those forms, mostly the likeliest to be lowest. The perfect crystal, in a cell of 108 sites, was searched likewise. The starts had the guest both on sites and in holes, and an atom that it replaces goes to the perfect crystal. A guest beside a vacancy wasn't tried, and a large one may lie lower there. Relaxations ran to 0.015 eV/Å, looser than the program's default, on 4 k-points with a Gaussian smearing of 0.25 eV. Each energy is a single point on 27 k-points, at a smearing of 0.15 eV, with a search for lower electronic states, extrapolated to no smearing. In those the program solves a few k-points and interpolates to the rest, which isn't its default, and the search's trials take a coarser mesh. The other cells' meshes are about as dense. The other methods are such single points on r²SCAN's lowest structures, scaled to their own volume of Cu: PBEsol (360 eV, lengths × 0.9964) and RPBE (360 eV, lengths × 1.0269). Neighbours are an element's atoms up to 1.25 times as far as its nearest. A segregation energy is a form's energy less that of the guest's lowest form in the perfect crystal, so a negative one means that the boundary binds it. Whether the guest would dissolve or precipitate isn't tested.", "known_errors": "In our tests on 14 cases in metals, twice the area moved the lowest segregation energy by 0.04 eV on average (6% of the mean size, and at most 0.20 eV), and the change in the work of separation by 0.05 eV on average (5% of the mean size, and at most 0.39 eV). Harder searches on other potentials found a form over 0.05 eV lower, in the bulk or at the boundary, in none of 40 random cases, and on the faces in 1 of 40.", "lab_check": "This sort missed its lab check, of segregation energies in metals. Differences between guests' enthalpies in one metal were off by 0.43 eV, or 139% of their measured size. The median of three of our higher-energy boundaries stood for a polycrystal. Ours is the lowest site's energy at 0 K, while a measurement is made hot, and averages over many sites.", "clean_boundary": {"method": "r²SCAN", "crystal": "fcc", "sigma": 5, "disorientation_deg": 36.87, "energy_J_m2": 0.999, "excess_volume_A": 0.35, "work_of_separation_J_m2": 2.86, "roomiest_hole_radius_A": 2.02, "roomiest_hole_radius_in_the_bulk_A": 1.79, "repeat_in_coincidence_cells": 1, "found_by": "A search of 1,082 trials on interatomic potentials, ranked by the learned PET-MAD, varied the grains' slide, the boundary's number of atoms and its repeat, at the crystal's composition. r²SCAN relaxed the lowest candidates, and this is the lowest of those that ended soundly, or the simplest that ties with it."}, "in_the_perfect_crystal": [{"form": "in place of Cu", "r²SCAN": {"site_without_the_guest": {"neighbours": "12 Cu at a mean 2.53 Å", "Voronoi_volume_A3": 11.4}, "guest_to_neighbours_A": {"Cu": [2.56, 2.56, 2.56, 2.56, 2.56, 2.56, 2.56, 2.56, 2.56, 2.56, 2.56, 2.56]}, "guest_Voronoi_volume_A3": 11.9, "largest_move_of_the_host_A": 0.03, "guest_Bader_charge_e": 1.01, "guest_Hirshfeld_moment_muB": 2.01}, "PBEsol": {"guest_Hirshfeld_moment_muB": 1.49}, "RPBE": {"guest_Hirshfeld_moment_muB": 1.96}}], "at_the_boundary": [{"form": "in place of Cu, on the plane (the roomiest site)", "such_places_per_nm2": 7.0, "r²SCAN": {"site_without_the_guest": {"neighbours": "12 Cu at a mean 2.63 Å", "Voronoi_volume_A3": 13.3}, "guest_to_neighbours_A": {"Cu": [2.64, 2.64, 2.64, 2.64, 2.67, 2.67, 2.68, 2.68, 2.68, 2.68, 2.74, 2.74]}, "guest_Voronoi_volume_A3": 14.0, "largest_move_of_the_host_A": 0.09, "guest_Bader_charge_e": 1.02, "guest_Hirshfeld_moment_muB": 2.38, "segregation_energy_eV": -0.29}, "PBEsol": {"guest_Hirshfeld_moment_muB": 1.98}, "RPBE": {"guest_Hirshfeld_moment_muB": 2.36}}, {"form": "in place of Cu, 1.7 Å from the plane", "such_places_per_nm2": 13.99, "r²SCAN": {"site_without_the_guest": {"neighbours": "11 Cu at a mean 2.55 Å", "Voronoi_volume_A3": 12.5}, "guest_off_that_site_A": 0.33, "guest_to_neighbours_A": {"Cu": [2.5, 2.5, 2.55, 2.61, 2.62, 2.64, 2.69, 2.69, 2.77, 2.78, 2.85, 3.06]}, "guest_Voronoi_volume_A3": 13.7, "largest_move_of_the_host_A": 0.25, "guest_Bader_charge_e": 1.04, "guest_Hirshfeld_moment_muB": 2.3, "segregation_energy_eV": -0.25}}, {"form": "in place of Cu, 2.6 Å from the plane", "such_places_per_nm2": 13.99, "r²SCAN": {"site_without_the_guest": {"neighbours": "12 Cu at a mean 2.53 Å", "Voronoi_volume_A3": 11.5}, "guest_to_neighbours_A": {"Cu": [2.49, 2.5, 2.55, 2.56, 2.57, 2.58, 2.58, 2.6, 2.6, 2.6, 2.6, 2.64]}, "guest_Voronoi_volume_A3": 12.0, "largest_move_of_the_host_A": 0.08, "guest_Bader_charge_e": 1.01, "guest_Hirshfeld_moment_muB": 1.98, "segregation_energy_eV": -0.05}}, {"form": "in place of Cu, 3.4 Å from the plane (the tightest site)", "such_places_per_nm2": 13.99, "r²SCAN": {"site_without_the_guest": {"neighbours": "12 Cu at a mean 2.53 Å", "Voronoi_volume_A3": 11.4}, "guest_to_neighbours_A": {"Cu": [2.46, 2.54, 2.54, 2.54, 2.55, 2.55, 2.55, 2.56, 2.59, 2.59, 2.63, 2.63]}, "guest_Voronoi_volume_A3": 11.9, "largest_move_of_the_host_A": 0.1, "guest_Bader_charge_e": 1.02, "guest_Hirshfeld_moment_muB": 1.98, "segregation_energy_eV": 0.03}}, {"form": "in place of Cu, 1.1 Å from the plane", "such_places_per_nm2": 13.99, "r²SCAN": {"site_without_the_guest": {"neighbours": "10 Cu at a mean 2.49 Å", "Voronoi_volume_A3": 11.8}, "guest_to_neighbours_A": {"Cu": [2.3, 2.5, 2.5, 2.52, 2.56, 2.56, 2.6, 2.62, 2.71, 2.71]}, "guest_Voronoi_volume_A3": 13.0, "largest_move_of_the_host_A": 0.28, "guest_Bader_charge_e": 0.98, "guest_Hirshfeld_moment_muB": 2.11, "segregation_energy_eV": 0.16}}, {"form": "on a site of Cu, whose atom it has pushed into a hole, 1.7 Å from the plane", "such_places_per_nm2": 13.99, "r²SCAN": {"site_without_the_guest": {"neighbours": "11 Cu at a mean 2.55 Å", "Voronoi_volume_A3": 12.5}, "guest_to_neighbours_A": {"Cu": [2.31, 2.48, 2.5, 2.5, 2.5, 2.55, 2.55, 2.59, 2.68, 2.68, 2.75, 2.75]}, "guest_Voronoi_volume_A3": 11.9, "largest_move_of_the_host_but_for_the_pushed_atom_A": 0.36, "guest_Bader_charge_e": 1.01, "guest_Hirshfeld_moment_muB": 1.96, "segregation_energy_eV": 0.37}}], "lowest_form": {"segregation_energy_eV": {"r²SCAN": -0.29, "PBEsol": -0.19, "RPBE": -0.17}, "agreement": "The methods agree on the sign. In r²SCAN, PBEsol and RPBE the boundary binds the guest. They span 0.12 eV, or 41% of the largest."}, "cohesion": {"method": "The cell is parted at the weakest cut that was found for the clean boundary (others may be as weak) by 13 Å of vacuum, with a dipole correction, and relaxed. The change in the work of separation is the guest's energy on the faces less that in its lowest form at the boundary (Rice and Wang's measure), so a positive one strengthens it and a negative one embrittles it. This is ideal brittle parting, with no plasticity, and it matters only as far as the guest gathers there. r²SCAN relaxed 6 of the potential's forms on the faces.", "lab_check": "This sort passed its lab check, of the sign of a guest's effect on cohesion in metals. Most of those measurements are loose, and the size of the change is unchecked.", "with_the_guest_in_its_lowest_form_on_or_just_under_either_face": {"form": "in place of Cu, 2.2 Å beneath the outermost plane of a face", "r²SCAN": {"site_without_the_guest": {"neighbours": "12 Cu at a mean 2.52 Å", "Voronoi_volume_A3": 11.3}, "guest_to_neighbours_A": {"Cu": [2.42, 2.55, 2.56, 2.56, 2.56, 2.57, 2.57, 2.57, 2.57, 2.58, 2.58, 2.59]}, "guest_Voronoi_volume_A3": 11.8, "largest_move_of_the_host_A": 0.1, "guest_Bader_charge_e": 1.03, "guest_Hirshfeld_moment_muB": 1.87, "change_in_work_function_eV": -0.04, "segregation_energy_eV": -0.21}, "PBEsol": {"guest_Hirshfeld_moment_muB": 1.06}, "RPBE": {"guest_Hirshfeld_moment_muB": 1.75}, "change_in_work_of_separation_eV_per_guest": {"r²SCAN": 0.07, "PBEsol": -0.09, "RPBE": -0.04}, "at_this_coverage": {"r²SCAN": {"J_m2": 0.01, "percent_of_the_clean_work": 0.5}}, "agreement": "The methods disagree on the sign. In PBEsol it lowers the work of separation of the boundary. In r²SCAN it raises the work of separation of the boundary. In RPBE the value is within 0.05 eV of zero. They span 0.16 eV, or 178% of the largest."}, "with_the_guest_left_where_that_cut_finds_it": {"form": "in place of Cu, 0.3 Å beyond the outermost plane of a face", "r²SCAN": {"site_without_the_guest": {"neighbours": "6 Cu at a mean 2.46 Å"}, "guest_to_neighbours_A": {"Cu": [2.59, 2.59, 2.6, 2.6, 2.61, 2.63]}, "largest_move_of_the_host_A": 0.07, "guest_Bader_charge_e": 0.86, "guest_Hirshfeld_moment_muB": 2.92, "change_in_work_function_eV": -0.24, "segregation_energy_eV": 0.1}, "PBEsol": {"guest_Hirshfeld_moment_muB": 2.84}, "RPBE": {"guest_Hirshfeld_moment_muB": 3.03}, "change_in_work_of_separation_eV_per_guest": {"r²SCAN": 0.38, "PBEsol": 0.65, "RPBE": 0.66}, "at_this_coverage": {"r²SCAN": {"J_m2": 0.07, "percent_of_the_clean_work": 2.5}}, "agreement": "The methods agree on the sign. In r²SCAN, PBEsol and RPBE it raises the work of this parting, which isn't the easiest. They span 0.28 eV, or 42% of the largest."}}, "structure": {"about": "The lowest form at the boundary, relaxed in r²SCAN, in Å, from the guest outwards. The boundary is normal to z.", "cell": [[10.727, 0.0, 0.0], [3.576, 7.995, 0.0], [0.0, 0.0, 24.686]], "atoms": "V 0.00 0.00 0.00; Cu -1.83 1.51 -1.15; Cu -1.83 1.51 1.15; Cu 1.84 1.51 -1.15; Cu 1.84 1.51 1.15; Cu 1.81 -0.91 1.74; Cu -1.81 -0.91 1.74; Cu 1.81 -0.91 -1.74; Cu -1.81 -0.92 -1.75; Cu 0.00 0.67 -2.59; Cu 0.00 0.67 2.59; Cu 0.00 -2.49 1.14; Cu 0.00 -2.49 -1.14; Cu 0.00 3.06 -1.64; Cu 0.00 3.06 1.64; Cu -3.54 -0.07 0.00; Cu 3.56 -0.07 0.00; Cu 0.00 -1.70 3.41; Cu 0.00 -1.70 -3.41; Cu 1.82 3.93 0.00; Cu -1.81 3.95 0.00; Cu -3.59 0.65 2.59; Cu -3.59 0.65 -2.59; Cu 3.60 0.65 2.59; Cu 3.60 0.65 -2.59; Cu -1.79 2.29 -3.42; Cu -1.79 2.29 3.41; Cu 1.80 2.29 -3.42; Cu 1.80 2.29 3.42; Cu 3.57 -2.49 1.13; Cu 3.57 -2.50 -1.14; Cu -3.57 -2.51 1.13; Cu -3.57 -2.52 -1.14; Cu -1.79 -0.12 4.18; Cu 1.80 -0.12 4.18; Cu -1.79 -0.12 -4.18; Cu 1.80 -0.12 -4.18; Cu 1.79 -3.33 2.58; Cu 1.79 -3.33 -2.58; Cu -1.79 -3.36 2.56; Cu -1.79 -3.36 -2.57; Cu -3.60 3.10 -1.70; Cu -3.60 3.10 1.69; Cu 3.61 3.10 1.71; Cu 3.61 3.09 -1.71; Cu 0.00 1.48 4.99; Cu 0.01 1.47 -4.99; Cu -3.59 -1.72 3.41; Cu -3.58 -1.72 -3.42; Cu 3.60 -1.71 3.42; Cu 3.60 -1.72 -3.42; Cu 0.00 3.86 -4.16; Cu 0.00 3.86 4.15; Cu -5.36 -0.92 1.67; Cu -5.35 -0.92 -1.67; Cu 5.37 1.49 1.13; Cu 5.37 1.49 -1.13; Cu -1.79 -2.52 4.97; Cu -1.78 -2.53 -4.97; Cu 1.79 -2.52 4.98; Cu 1.79 -2.52 -4.98; Cu 0.00 -0.92 5.79; Cu 0.00 -0.92 -5.79; Cu -3.58 1.48 4.98; Cu -3.57 1.48 -4.99; Cu 3.59 1.48 4.98; Cu 3.59 1.47 -4.98; Cu 5.36 3.95 0.00; Cu -3.57 3.87 4.17; Cu -3.57 3.87 -4.17; Cu 3.58 3.88 4.17; Cu 3.58 3.88 -4.17; Cu 5.37 2.29 3.41; Cu 5.37 2.29 -3.41; Cu -5.36 -0.13 4.17; Cu -5.36 -0.13 -4.18; Cu -1.78 3.07 -5.79; Cu -1.78 3.08 5.79; Cu 1.79 3.08 5.79; Cu 1.79 3.08 -5.79; Cu -5.36 -3.35 2.56; Cu -5.36 -3.36 -2.56; Cu -1.78 0.68 6.57; Cu -1.78 0.68 -6.57; Cu 1.80 0.68 6.57; Cu 1.80 0.68 -6.57; Cu -3.57 -0.92 5.79; Cu -3.57 -0.92 -5.79; Cu 3.58 -0.92 5.79; Cu 3.58 -0.92 -5.80; Cu 0.00 -3.32 6.56; Cu 0.00 -3.32 -6.57; Cu 0.01 2.29 7.39; Cu 0.01 2.28 -7.39; Cu -5.36 -2.53 4.98; Cu -5.36 -2.54 -4.98; Cu -1.78 -1.71 7.38; Cu -1.78 -1.72 -7.38; Cu 1.79 -1.71 7.38; Cu 1.79 -1.71 -7.38; Cu -3.57 -3.32 6.56; Cu -3.57 -3.32 -6.57; Cu 3.58 -3.32 6.57; Cu 3.58 -3.32 -6.57; Cu 0.01 -0.11 8.19; Cu 0.01 -0.12 -8.19; Cu 5.37 3.08 5.79; Cu 5.37 3.08 -5.79; Cu 5.37 0.68 6.57; Cu -3.57 2.28 7.38; Cu -3.57 2.28 -7.38; Cu 5.37 0.68 -6.57; Cu 3.58 2.29 7.38; Cu 3.58 2.29 -7.38; Cu -3.57 -0.11 8.19; Cu -3.57 -0.12 -8.19; Cu 3.58 -0.11 8.19; Cu 3.58 -0.12 -8.19; Cu -1.78 1.47 8.94; Cu -1.78 3.88 8.19; Cu -1.78 3.88 -8.19; Cu -1.78 1.47 -8.95; Cu 1.80 1.47 8.94; Cu 1.80 3.88 8.19; Cu 1.80 1.47 -8.94; Cu 1.79 3.88 -8.19; Cu -5.36 -1.72 7.38; Cu -5.36 -1.72 -7.38; Cu 0.01 -2.53 8.94; Cu 0.01 -2.53 -8.94; Cu -3.57 -2.53 8.94; Cu -3.57 -2.53 -8.94; Cu 3.58 -2.53 8.94; Cu 3.58 -2.53 -8.94; Cu -1.78 -0.89 9.78; Cu -1.78 -0.89 -9.78; Cu 1.79 -0.89 9.78; Cu 1.79 -0.89 -9.78; Cu 0.01 3.11 9.78; Cu 0.01 3.11 -9.79; Cu 5.37 1.47 8.94; Cu 5.37 1.47 -8.94; Cu 5.37 3.88 8.19; Cu 5.37 3.88 -8.19; Cu 0.01 0.67 10.67; Cu 0.01 0.67 -10.67; Cu -3.57 3.11 9.78; Cu -3.57 3.11 -9.78; Cu 3.58 3.11 9.78; Cu 3.58 3.11 -9.79; Cu -5.36 -0.89 9.78; Cu -5.36 -0.89 -9.79; Cu -3.57 0.67 10.67; Cu -3.57 0.67 -10.67; Cu 3.58 0.67 10.67; Cu 3.58 0.67 -10.67; Cu -1.78 -3.32 10.67; Cu -1.78 -3.32 -10.67; Cu 1.79 -3.32 10.67; Cu 1.79 -3.32 -10.67; Cu 0.01 -1.74 11.21; Cu 0.01 -1.74 -11.21; Cu -1.78 2.26 11.21; Cu -1.78 2.26 -11.21; Cu 1.80 2.26 11.21; Cu 1.80 2.26 -11.21; Cu -3.57 -1.74 11.21; Cu -3.57 -1.74 -11.21; Cu 3.58 -1.74 11.21; Cu 3.58 -1.74 -11.21; Cu -5.36 -3.32 10.67; Cu -5.36 -3.32 -10.67; Cu -1.78 -0.19 12.34; Cu 1.79 -0.19 12.34; Cu 5.37 2.26 11.21; Cu 5.37 2.26 -11.21; Cu 0.01 3.81 12.34; Cu -3.57 3.81 12.34; Cu 3.58 3.81 12.34; Cu -5.36 -0.19 12.34"}, "run_times": ["relaxations with the learned potential PET-MAD, which propose the guest's sites, 3 runs (108 to 180 atoms): 169 to 244 s each on 16 vCPUs (AMD EPYC).", "r²SCAN relaxation, 5 runs (108 to 180 atoms): 95 to 1,747 s each on 8 vCPUs (AMD EPYC, Intel Xeon).", "r²SCAN single point, with a search for lower electronic states, in the DFT code, 2 runs (108 atoms): 354 to 542 s each on 16 vCPUs (AMD EPYC).", "PBEsol stresses of the perfect crystal, for its lattice, in the DFT code (1 atoms): 4 s on 16 vCPUs (AMD EPYC).", "PBEsol single point, with a search for lower electronic states, in the DFT code, 2 runs (108 to 180 atoms): 303 to 823 s each on 16 vCPUs (AMD EPYC).", "PBEsol single point, with a search for lower electronic states, in the DFT code (108 atoms): 319 s on 8 vCPUs (AMD EPYC).", "RPBE stresses of the perfect crystal, for its lattice, in the DFT code (1 atoms): 5 s on 16 vCPUs (AMD EPYC).", "RPBE single point, with a search for lower electronic states, in the DFT code, 2 runs (108 to 180 atoms): 585 to 857 s each on 16 vCPUs (AMD EPYC, Intel Xeon Platinum 8488C).", "RPBE single point, with a search for lower electronic states, in the DFT code (108 atoms): 466 s on 8 vCPUs (AMD EPYC).", "r²SCAN relaxation, 7 runs (180 to 181 atoms): 189 to 1,089 s each on 16 vCPUs (AMD EPYC, Intel Xeon, Intel Xeon 6975P-C).", "r²SCAN single point, with a search for lower electronic states, in the DFT code (180 atoms): 73 s on one H200.", "r²SCAN single point, with a search for lower electronic states, in the DFT code, 9 runs (180 to 181 atoms): 47 to 101 s each on one H100.", "PBEsol single point, with a search for lower electronic states, in the DFT code, 3 runs (180 atoms): 30 to 47 s each on one H100.", "PBEsol single point, with a search for lower electronic states, in the DFT code (180 atoms): 28 s on one H200.", "RPBE single point, with a search for lower electronic states, in the DFT code, 4 runs (180 atoms): 31 to 44 s each on one H100.", "r²SCAN relaxation (180 atoms): 21 s on one H200.", "r²SCAN relaxation, 8 runs (180 to 181 atoms): 13 to 39 s each on one H100."]}